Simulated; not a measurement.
{"formula": "Zr4VRu5", "space_group": "P4/mmm", "property": "magnetic ground state among collinear orders", "method": {"name": "r²SCAN", "program": "dft", "known_error": "On metals of V to Ni other than oxides and halides in our tests, it told rightly whether a magnet has a net moment or is an antiferromagnet in 82 of 96, made strong magnets' net moments 14% too large on average, and gave moments to 13 of 22 that have no magnetic order. Its competing phases and elements may have used any of our builds. Put on one zero, their energies agreed within 0.13 meV per atom in nine of ten, but about one magnetic run in fifty ended in another state."}, "notes": ["The moments are spins alone, and a site's is that within a sphere whose radius is about 0.4 of its atom's shortest bond.", "Plain r²SCAN's moments in the antiferromagnetic metals that we tested were about right where the measured ones are large, but 1 to 2 μB too high where those are about 2 μB or less. Plain r²SCAN also gives moments, small or large, to many metals that have no magnetic order."], "caution": "Some of these results are doubtful; see the notes after them.", "structure": {"cell": {"a": 3.223, "c": 15.943}, "sites": [["Zr", "2g", 0, 0, 0.1906], ["Zr", "2g", 0, 0, 0.3969], ["V", "1a", 0, 0, 0], ["Ru", "1d", 0.5, 0.5, 0.5], ["Ru", "2h", 0.5, 0.5, 0.0888], ["Ru", "2h", 0.5, 0.5, 0.2943]], "relaxed_in": "r²SCAN", "starting_structure": "a guess, made by putting other elements into a known structure and scaling its cell"}, "values": {"magnetic_order": "antiferromagnetic", "kind_of_order_is_decided_in_this_method": true, "net_moment_μB_per_formula_unit": 0.0, "site_moments_μB": {"V": [1.12, -1.12]}, "list_of_orders": [{"order": "the ground state's order (spins opposed in half of the V–V pairs at 3.22 Å, all at 4.56 Å and all at 15.96 Å)", "energy_meV_per_magnetic_atom": -36}, {"order": "spins opposed in half of the V–V pairs at 3.22 Å, all at 4.56 Å and none at 15.96 Å", "energy_meV_per_magnetic_atom": -36}, {"order": "spins opposed in half of the V–V pairs at 3.22 Å, half at 4.56 Å and none at 15.96 Å", "energy_meV_per_magnetic_atom": -10.6}, {"order": "spins opposed in none of the V–V pairs at 3.22 Å, none at 4.56 Å and all at 15.96 Å", "energy_meV_per_magnetic_atom": -1.4}, {"order": "parallel spins", "energy_meV_per_magnetic_atom": 0}, {"order": "spins opposed in all of the V–V pairs at 3.22 Å, none at 4.56 Å and all at 15.96 Å", "energy_meV_per_magnetic_atom": 24}]}, "ground_state": {"method": "r²SCAN", "program": "dft", "energy_above_hull_meV_per_atom": 53}, "notes_on_the_results": {"notes": ["By their coarse meshes of k-points, the list's energies can be several meV off.", "Spins are opposed in half of the V–V pairs at 3.22 Å and in all at 4.56 Å. The spins form alternating (101) layers, 3.2 Å apart.", "This is the lowest state found from eight collinear starts. The list's distances and energies, per V, are from rougher runs with fewer k-points, on the structure relaxed from parallel spins. With the two compared states relaxed and with the full k-points, this state lies 43 meV per V below parallel spins. The list leaves out further states, from +26 up."]}}